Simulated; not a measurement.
{"formula": "Mn6Ga5", "space_group": "C2/m", "property": "Bader charges", "method": {"name": "r²SCAN, with Bader's analysis of the density", "program": "our DFT code", "known_error": "In our tests on over 100 crystals, our DFT code's and VASP's mean charges of an element differed by 0.01 e in the median, and by about 0.3 e at most, in perchlorates, where our DFT code's match a calculation with all the electrons."}, "notes": ["Sites are numbered by element in the order of the structure's list, and are given only where an element's atoms differ by 0.05 e or more.", "A range is over the atoms of one site, which the magnetic order or its distortion makes unlike.", "A Bader charge is not an oxidation state: in a salt it's usually smaller, and in an alloy it also counts how the atoms share the space.", "Our own script averages the atoms' charges, and gives any maximum of the density on a bond between two like atoms of a non-metal or metalloid to those atoms.", "Electrons between the atoms, as in an electride, count as an atom's unless the density has a maximum there.", "The remaining notes are on the crystal's structure and ground state.", "r²SCAN can give a metal moments that are too large, or that the real one lacks, and can choose the wrong order.", "r²SCAN's large moments on Mn made several metals' volumes over 5% too large in our tests."], "caution": "The crystal's structure or ground state is in some doubt; see the notes after the results.", "structure": {"cell": {"a": 10.515, "b": 8.22, "c": 7.983, "beta": 109.29}, "sites": [["Mn", "4e", 0.25, 0.25, 0], ["Mn", "4g", 0, 0.2176, 0], ["Mn", "4i", 0.1031, 0, 0.8072], ["Mn", "4i", 0.3718, 0, 0.4895], ["Mn", "8j", 0.2127, 0.2732, 0.326], ["Ga", "4i", 0.1206, 0, 0.4768], ["Ga", "4i", 0.1811, 0, 0.1566], ["Ga", "4i", 0.3705, 0, 0.9229], ["Ga", "8j", 0.0453, 0.2988, 0.7044]], "relaxed_in": "r²SCAN", "starting_structure": "a guess, made by putting other elements into another crystal's structure, and relaxing or resizing it with learned potentials"}, "values": {"mean_charges_e": {"Mn": 0.27, "Ga": -0.32}, "charges_of_unlike_sites_e": {"Mn1": 0.19, "Mn2": 0.27, "Mn3": 0.32, "Mn4": 0.22, "Mn5": 0.3, "Ga1": -0.27, "Ga2": -0.4, "Ga3": {"from": -0.37, "to": -0.29}, "Ga4": -0.31}, "mean_basin_volumes_Å3": {"Mn": 13.1, "Ga": 16.9}}, "ground_state": {"method": "r²SCAN", "program": "our DFT code", "energy_above_hull_meV_per_atom": 56, "magnetic_order": "ferrimagnetic"}, "notes_on_the_results": {"notes": ["The remaining notes are on the crystal's structure and ground state.", "Another structure of this formula, one built by analogy with a form of V₆Ga₅, in space group P6_3/mmc, lies 19 meV per atom below the crystal.", "A non-collinear magnetic order, of which none was calculated, is likely to be lower.", "In its magnetic order, a distortion shifts atoms by up to 0.09 Å, which is averaged out in the structure that is given."]}, "run_times": {"this_property": ["Our DFT code, r²SCAN single point with Bader charges (22 atoms, 288 k-points, spin-polarised): 4.1 min on 16 vCPUs (AMD EPYC)."]}}